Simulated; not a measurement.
{"material": "Pmn2₁ Cu₂HgSiSe₄(110) on Pmc2₁ InGaN₂(110) [wurtzite (10-10)]", "family": "junctions of semiconductors and insulators", "design": {"substrate": "InGaN2", "film": "Cu2HgSiSe4", "fit": 1}, "method": "One abrupt interface between two stoichiometric slabs in vacuum, at 0 K, with the film strained to the substrate. Indices are on the axes of each space group's standard setting. Each crystal was relaxed beforehand in r²SCAN+rVV10 in VASP. The learned potential PET-MAD ranked its faces and endings, and with D3 chose the arrangement, and but for magnetic metals and some other magnets set the film's thinning and inner displacements and each slab's far face, which DFT holds as they are. r²SCAN+rVV10 in our DFT code (PAW, 480 eV, dipole correction) relaxed up to 6 Å on each side of the interface, and the same atoms of each slab alone, for up to three pairs of endings. The values are those of the pair with the highest work of separation less the cost of its two cuts, which is the potential's less what the bare slabs gain in DFT. Band edges are those of the unstrained bulk crystals in HSE06, plus any spin–orbit shift from r²SCAN in VASP, lined up by the atoms' potentials in each slab's middle, and followed to the interface along any field there.", "check_against_measurements": {"summary": "The valence offsets were compared with published measurements on 103 pairs, whatever face was measured, and the conduction offsets on 40, many of them derived from measured gaps. They were 0.91 and 0.93 eV off (root mean square). Half of the valence offsets were within 0.38 eV, but 19 missed by over 1 eV, and the worst by 3.9 eV. Sorted afterwards, those with a face that is said to be made neutral by a partly filled plane, or with a warning of a field, did no better than predicting no change, and those with a gap of over 6 eV were about 1.2 eV off. The work and the dipole are unchecked. About a fifth of the library was added after this comparison: most of its magnets, ordered alloys and semimetals, every crystal of over 24 atoms, and those with Pr, Nd or a noble gas.", "properties": {"valence offset": {"bar": "missed, with a mean error in a change of 0.92 eV, against a bar of 0.35 and 1.76 for predicting no change", "least_change_taken_as_resolved": "0.95 eV"}, "conduction offset": {"bar": "missed, with a mean error in a change of 0.70 eV, against a bar of 0.35 and 1.42 for predicting no change", "least_change_taken_as_resolved": "0.95 eV"}}}, "warnings": ["Spin–orbit coupling may close or invert Cu₂HgSiSe₄'s gap, which these edges don't allow for, so they may be out by a few tenths of an eV.", "InGaN₂ is a small ordered cell, which stands for a crystal whose mixed atoms are usually disordered. Its gap and band edges may differ from a random one's by a few tenths of an eV.", "Nothing tests how far the two crystals would react in time, or whether this interface could be grown. Other faces, endings or oxygen contents can give very different values."], "caution": "Some of these results are doubtful; see the notes after them.", "substrate": {"formula": "InGaN2", "space_group": "Pmc2_1", "lattice_lengths_A": [3.341, 5.848, 5.45], "face": "(110)", "cells_in_the_ending": 1, "outer_planes_before_relaxing": "InGaN₂, InGaN₂ at 1.0 Å, InGaN₂ at 3.0 Å", "on_the_relaxed_bare_face": "each element's outermost atom lies at a depth of 0.0 Å for N, 0.1 Å for In and 0.4 Å for Ga", "hse06_gap_eV": 1.59, "r2scan_rvv10_gap_without_spin_orbit_coupling_eV": 0.82, "spin_orbit_coupling_included": true, "bare_ionisation_energy_eV": 5.95, "bare_electron_affinity_eV": 4.36}, "film": {"formula": "Cu2HgSiSe4", "space_group": "Pmn2_1", "lattice_lengths_A": [8.003, 6.772, 6.574], "face": "(110)", "cells_in_the_ending": 1, "outer_planes_before_relaxing": "HgSe, CuSe at 0.4 Å, CuSe at 1.3 Å, SiSe at 1.8 Å", "on_the_relaxed_bare_face": "each element's outermost atom lies at a depth of 0.0 Å for Se, 0.7 Å for Hg, 1.0 Å for Cu and 1.7 Å for Si", "note": "The lattice lengths are the unstrained crystal's, and the bare levels the strained film's.", "hse06_gap_eV": 1.04, "r2scan_rvv10_gap_without_spin_orbit_coupling_eV": 0.31, "spin_orbit_coupling_included": true, "bare_ionisation_energy_eV": 5.48, "bare_electron_affinity_eV": 4.44}, "fit": "1 cell of Cu₂HgSiSe₄(110) on 2 of InGaN₂(110), with [001] along [1-10], in 73.4 Å² and 208 atoms; the film is strained by +4.0% and +2.5% in the plane and −2.9% along its normal", "values": {"valence_offset_eV": 0.92, "conduction_offset_eV": 0.37, "work_of_separation_J_per_m2": 0.74, "shortest_distance_across_A": 1.97, "interface_dipole_eV": 0.45, "alignment": "staggered (type II), with the lower conduction edge in InGaN₂ and the higher valence edge in Cu₂HgSiSe₄"}, "standard_errors": {"valence_offset_eV": 0.2, "conduction_offset_eV": 0.2, "interface_dipole_eV": 0.2}, "definitions": {"valence_offset_eV": "The film's valence edge less the substrate's.", "conduction_offset_eV": "The film's conduction edge less the substrate's.", "work_of_separation_J_per_m2": "The energy to part the interface into two relaxed slabs, with the film still strained.", "shortest_distance_across_A": "The shortest distance between an atom of the substrate and one of the film.", "interface_dipole_eV": "How far joining raises the film's levels against the substrate's, from where a common vacuum level puts them.", "standard_errors": "Rough allowances for tied endings, a field in a slab, charge in r²SCAN's bands or a semimetal's gap on the k-mesh. They aren't statistical, and leave out the method's own error."}, "search": ["the learned potential PET-MAD, with D3's dispersion, relaxed 32 placings, and has a work of separation of 0.73 J/m² for this one", "InGaN₂ ends, before relaxing and in one cell of its face, in InGaN₂, InGaN₂ at 1.0 Å, InGaN₂ at 3.0 Å", "Cu₂HgSiSe₄ ends, before relaxing and in one cell of its face, in HgSe, CuSe at 0.4 Å, CuSe at 1.3 Å, SiSe at 1.8 Å", "InGaN₂'s indices are on its ordered cell's axes, and its (110) is the (10-10) face of its parent wurtzite"], "other_endings": [], "bonding": "shortest distance across 1.97 Å (Cu–N, the film's atom first); contacts within 1.17 times their covalent radii and 0.7 Å of both atoms' shortest: Cu–N 2.7 per nm² at 1.97–1.99 Å, Hg–N 1.4 per nm² at 2.19 Å, Se–Ga 1.4 per nm² at 2.52 Å, Cu–In 1.4 per nm² at 2.52 Å, Se–In 1.4 per nm² at 2.64 Å", "structure": {"cell_A": [[0.0, 6.736, 0.0], [-10.899, 0.0, 0.0], [0.0, 0.0, 60.48]], "symbols": "N In Ga N N Ga In N N In Ga N N Ga In N N In Ga N N Ga In N N In Ga N N Ga In N N In Ga N N Ga In N N In Ga N N Ga In N N In Ga N N Ga In N N In Ga N N Ga In N N In Ga N N Ga In N N In Ga N N Ga In N N In Ga N N Ga In N N In Ga N N Ga In N N In Ga N N Ga In N N In Ga N N Ga In N N In Ga N N Ga In N N In Ga N N Ga In N Hg Se Cu Se Cu Se Si Se Se Si Se Cu Se Cu Se Hg Hg Se Cu Se Cu Se Si Se Se Si Se Cu Se Cu Se Hg Hg Se Cu Se Cu Se Si Se Se Si Se Cu Se Cu Se Hg Hg Se Cu Se Cu Se Si Se Se Si Se Cu Se Cu Se Hg Hg Se Cu Se Cu Se Si Se Se Si Se Cu Se Cu Se Hg", "substrate_atoms": 128, "positions_from_the_learned_potential_A": [[-0.55, 2.8, 6.77], [-2.59, 2.74, 6.87], [-2.58, 6.05, 7.09], [-0.8, 5.94, 6.75], [-3.53, 4.49, 7.57], [-5.49, 4.43, 7.6], [-5.47, 0.95, 7.6], [-3.32, 0.94, 7.76], [-0.55, 4.47, 9.58], [-2.72, 4.39, 9.64], [-2.7, 0.98, 9.69], [-0.78, 0.87, 9.67], [-3.51, 6.16, 10.51], [-5.46, 6.08, 10.56], [-5.47, 2.64, 10.58], [-3.29, 2.58, 10.64], [-0.55, 6.12, 12.46], [-2.72, 6.06, 12.5], [-2.72, 2.63, 12.53], [-0.77, 2.55, 12.58], [-3.5, 1.09, 13.41], [-5.44, 1.0, 13.46], [-5.45, 4.31, 13.5], [-3.28, 4.25, 13.53], [-0.55, 1.04, 15.36], [-2.72, 0.98, 15.4], [-2.72, 4.29, 15.43], [-0.77, 4.2, 15.48], [-3.5, 2.75, 16.32], [-5.44, 2.66, 16.36], [-5.45, 5.96, 16.4], [-3.28, 5.91, 16.43], [-0.55, 2.7, 18.27], [-2.72, 2.64, 18.3], [-2.72, 5.95, 18.34], [-0.77, 5.86, 18.38], [-3.5, 4.4, 19.22], [-5.44, 4.32, 19.27], [-5.45, 0.88, 19.3], [-3.28, 0.83, 19.33], [-0.55, 4.36, 21.17], [-2.72, 4.3, 21.2], [-2.72, 0.87, 21.24], [-0.77, 0.78, 21.28], [-3.5, 6.06, 22.12], [-5.44, 5.97, 22.17], [-5.45, 2.54, 22.2], [-3.28, 2.49, 22.24], [-0.56, 6.01, 24.09], [-2.73, 5.98, 24.13], [-2.72, 2.53, 24.11], [-0.77, 2.45, 24.19], [-3.5, 1.03, 25.04], [-5.43, 0.89, 25.03], [-5.43, 4.24, 25.05], [-3.27, 4.12, 25.11], [-0.58, 1.0, 26.95], [-2.76, 1.03, 27.08], [-2.77, 4.17, 27.03], [-0.82, 3.98, 27.14], [-3.61, 2.74, 28.07], [-5.42, 2.57, 27.59], [-5.22, 5.87, 28.08], [-3.13, 5.84, 27.82], [-6.0, 2.8, 6.77], [-8.04, 2.74, 6.87], [-8.03, 6.05, 7.09], [-6.25, 5.94, 6.75], [-8.98, 4.49, 7.57], [-0.04, 4.43, 7.6], [-0.02, 0.95, 7.6], [-8.77, 0.94, 7.76], [-6.0, 4.47, 9.58], [-8.17, 4.39, 9.64], [-8.15, 0.98, 9.69], [-6.23, 0.87, 9.67], [-8.96, 6.16, 10.51], [-0.01, 6.08, 10.56], [-0.02, 2.64, 10.58], [-8.74, 2.58, 10.64], [-6.0, 6.12, 12.46], [-8.17, 6.06, 12.5], [-8.17, 2.63, 12.53], [-6.22, 2.55, 12.58], [-8.95, 1.09, 13.41], [-10.89, 1.0, 13.46], [-10.9, 4.31, 13.5], [-8.73, 4.25, 13.53], [-6.0, 1.04, 15.36], [-8.17, 0.98, 15.4], [-8.17, 4.29, 15.43], [-6.22, 4.2, 15.48], [-8.95, 2.75, 16.32], [-10.89, 2.66, 16.36], [-10.9, 5.96, 16.4], [-8.73, 5.91, 16.43], [-6.0, 2.7, 18.27], [-8.17, 2.64, 18.3], [-8.17, 5.95, 18.34], [-6.22, 5.86, 18.38], [-8.95, 4.4, 19.22], [-10.89, 4.32, 19.27], [-10.9, 0.88, 19.3], [-8.73, 0.83, 19.33], [-6.0, 4.36, 21.17], [-8.17, 4.3, 21.2], [-8.17, 0.87, 21.24], [-6.22, 0.78, 21.28], [-8.95, 6.06, 22.12], [-10.89, 5.97, 22.17], [-10.9, 2.54, 22.2], [-8.73, 2.49, 22.24], [-6.02, 6.03, 24.05], [-8.19, 5.96, 24.09], [-8.17, 2.52, 24.12], [-6.23, 2.45, 24.2], [-8.95, 0.99, 25.02], [-10.89, 0.9, 25.04], [-0.0, 4.2, 25.12], [-8.73, 4.13, 25.09], [-6.02, 0.88, 26.95], [-8.19, 0.78, 27.01], [-8.18, 4.22, 26.97], [-6.22, 4.19, 27.06], [-8.8, 2.65, 27.87], [-10.75, 2.52, 27.89], [-0.33, 5.87, 27.92], [-9.05, 5.74, 27.8], [-1.62, 6.73, 53.04], [-1.97, 2.48, 53.73], [-10.89, 3.25, 52.69], [-10.25, 5.46, 53.33], [-5.65, 6.72, 51.87], [-5.54, 2.2, 52.6], [-3.48, 3.0, 52.08], [-3.7, 5.34, 52.06], [-9.25, 1.95, 51.58], [-9.5, 6.39, 51.38], [-7.43, 5.43, 51.04], [-7.11, 2.98, 50.97], [-2.68, 2.17, 50.07], [-2.48, 6.46, 50.24], [-0.15, 5.84, 49.74], [-0.13, 3.13, 49.8], [-6.39, 6.51, 48.7], [-6.42, 2.47, 48.74], [-4.09, 3.12, 48.34], [-3.85, 5.55, 48.38], [-10.21, 6.47, 47.58], [-10.07, 2.17, 47.4], [-7.94, 3.06, 47.11], [-8.13, 5.38, 46.97], [-2.96, 2.01, 46.5], [-3.13, 6.44, 46.37], [-1.01, 5.53, 46.07], [-0.87, 3.12, 45.9], [-7.23, 2.19, 45.1], [-6.99, 6.49, 45.13], [-4.67, 5.84, 44.74], [-4.7, 3.15, 44.75], [-0.04, 6.51, 43.69], [-0.06, 2.47, 43.72], [-8.64, 3.12, 43.33], [-8.4, 5.55, 43.36], [-3.86, 6.47, 42.56], [-3.71, 2.17, 42.38], [-1.59, 3.06, 42.09], [-1.78, 5.38, 41.95], [-7.51, 2.01, 41.49], [-7.68, 6.44, 41.35], [-5.56, 5.53, 41.05], [-5.42, 3.12, 40.88], [-0.88, 2.19, 40.08], [-0.64, 6.49, 40.11], [-9.21, 5.84, 39.73], [-9.24, 3.15, 39.73], [-4.59, 6.51, 38.67], [-4.61, 2.47, 38.7], [-2.29, 3.12, 38.31], [-2.05, 5.55, 38.34], [-8.41, 6.47, 37.54], [-8.26, 2.17, 37.36], [-6.14, 3.06, 37.07], [-6.33, 5.38, 36.93], [-1.16, 2.01, 36.47], [-1.33, 6.44, 36.33], [-10.11, 5.53, 36.04], [-9.96, 3.12, 35.86], [-5.43, 2.19, 35.06], [-5.19, 6.49, 35.09], [-2.82, 5.86, 34.67], [-2.91, 3.18, 34.73], [-9.31, 6.53, 33.62], [-9.26, 2.48, 33.62], [-6.85, 3.14, 33.3], [-6.72, 5.57, 33.5], [-1.98, 6.51, 32.44], [-2.15, 2.21, 32.35], [-0.03, 2.97, 32.06], [-10.8, 5.27, 31.63], [-5.79, 2.03, 31.38], [-5.7, 6.33, 31.61], [-3.72, 5.44, 31.13], [-3.99, 3.16, 29.97], [-10.44, 1.67, 30.26], [-9.42, 5.66, 29.71], [-7.02, 5.55, 30.0], [-7.73, 2.43, 29.76]], "relaxed_positions_A": [[-0.55, 2.8, 6.77], [-2.59, 2.74, 6.87], [-2.58, 6.05, 7.09], [-0.8, 5.94, 6.75], [-3.53, 4.49, 7.57], [-5.49, 4.43, 7.6], [-5.47, 0.95, 7.6], [-3.32, 0.94, 7.76], [-0.55, 4.47, 9.58], [-2.72, 4.39, 9.64], [-2.7, 0.98, 9.69], [-0.78, 0.87, 9.67], [-3.51, 6.16, 10.51], [-5.46, 6.08, 10.56], [-5.47, 2.64, 10.58], [-3.29, 2.58, 10.64], [-0.55, 6.12, 12.46], [-2.72, 6.06, 12.5], [-2.72, 2.63, 12.53], [-0.77, 2.55, 12.58], [-3.5, 1.09, 13.41], [-5.44, 1.0, 13.46], [-5.45, 4.31, 13.5], [-3.28, 4.25, 13.53], [-0.55, 1.04, 15.36], [-2.72, 0.98, 15.4], [-2.72, 4.29, 15.43], [-0.77, 4.2, 15.48], [-3.5, 2.75, 16.32], [-5.44, 2.66, 16.36], [-5.45, 5.96, 16.4], [-3.28, 5.91, 16.43], [-0.55, 2.7, 18.27], [-2.72, 2.64, 18.3], [-2.72, 5.95, 18.34], [-0.77, 5.86, 18.38], [-3.5, 4.4, 19.22], [-5.44, 4.32, 19.27], [-5.45, 0.88, 19.3], [-3.28, 0.83, 19.33], [-0.55, 4.36, 21.17], [-2.72, 4.3, 21.2], [-2.72, 0.87, 21.24], [-0.77, 0.78, 21.28], [-3.5, 6.06, 22.12], [-5.44, 5.97, 22.17], [-5.45, 2.54, 22.2], [-3.28, 2.49, 22.24], [-0.56, 6.01, 24.08], [-2.73, 5.98, 24.14], [-2.72, 2.53, 24.12], [-0.77, 2.44, 24.18], [-3.5, 1.02, 25.04], [-5.43, 0.89, 25.03], [-5.43, 4.24, 25.06], [-3.27, 4.12, 25.1], [-0.59, 0.99, 26.94], [-2.76, 1.02, 27.09], [-2.76, 4.17, 27.04], [-0.81, 3.99, 27.15], [-3.61, 2.74, 28.06], [-5.42, 2.57, 27.61], [-5.25, 5.86, 28.09], [-3.16, 5.84, 27.81], [-6.0, 2.8, 6.77], [-8.04, 2.74, 6.87], [-8.03, 6.05, 7.09], [-6.25, 5.94, 6.75], [-8.98, 4.49, 7.57], [-0.04, 4.43, 7.6], [-0.02, 0.95, 7.6], [-8.77, 0.94, 7.76], [-6.0, 4.47, 9.58], [-8.17, 4.39, 9.64], [-8.15, 0.98, 9.69], [-6.23, 0.87, 9.67], [-8.96, 6.16, 10.51], [-0.01, 6.08, 10.56], [-0.02, 2.64, 10.58], [-8.74, 2.58, 10.64], [-6.0, 6.12, 12.46], [-8.17, 6.06, 12.5], [-8.17, 2.63, 12.53], [-6.22, 2.55, 12.58], [-8.95, 1.09, 13.41], [-10.89, 1.0, 13.46], [-10.9, 4.31, 13.5], [-8.73, 4.25, 13.53], [-6.0, 1.04, 15.36], [-8.17, 0.98, 15.4], [-8.17, 4.29, 15.43], [-6.22, 4.2, 15.48], [-8.95, 2.75, 16.32], [-10.89, 2.66, 16.36], [-10.9, 5.96, 16.4], [-8.73, 5.91, 16.43], [-6.0, 2.7, 18.27], [-8.17, 2.64, 18.3], [-8.17, 5.95, 18.34], [-6.22, 5.86, 18.38], [-8.95, 4.4, 19.22], [-10.89, 4.32, 19.27], [-10.9, 0.88, 19.3], [-8.73, 0.83, 19.33], [-6.0, 4.36, 21.17], [-8.17, 4.3, 21.2], [-8.17, 0.87, 21.24], [-6.22, 0.78, 21.28], [-8.95, 6.06, 22.12], [-10.89, 5.97, 22.17], [-10.9, 2.54, 22.2], [-8.73, 2.49, 22.24], [-6.02, 6.03, 24.05], [-8.19, 5.96, 24.1], [-8.17, 2.52, 24.13], [-6.22, 2.45, 24.19], [-8.95, 0.99, 25.01], [-10.89, 0.9, 25.05], [-0.0, 4.2, 25.13], [-8.74, 4.13, 25.07], [-6.01, 0.88, 26.95], [-8.19, 0.78, 27.01], [-8.19, 4.22, 26.97], [-6.23, 4.19, 27.06], [-8.81, 2.64, 27.86], [-10.75, 2.51, 27.9], [-0.3, 5.87, 27.94], [-9.05, 5.74, 27.75], [-1.63, 6.74, 53.05], [-1.98, 2.49, 53.74], [-10.9, 3.26, 52.7], [-10.26, 5.47, 53.34], [-5.66, 6.73, 51.88], [-5.54, 2.21, 52.61], [-3.49, 3.01, 52.09], [-3.7, 5.35, 52.08], [-9.25, 1.96, 51.6], [-9.51, 6.4, 51.4], [-7.44, 5.44, 51.05], [-7.12, 2.99, 50.98], [-2.69, 2.18, 50.09], [-2.49, 6.47, 50.26], [-0.16, 5.85, 49.75], [-0.14, 3.14, 49.82], [-6.4, 6.52, 48.72], [-6.42, 2.48, 48.75], [-4.1, 3.13, 48.36], [-3.86, 5.56, 48.39], [-10.22, 6.48, 47.59], [-10.07, 2.18, 47.41], [-7.95, 3.07, 47.12], [-8.14, 5.39, 46.98], [-2.97, 2.02, 46.52], [-3.14, 6.45, 46.38], [-1.02, 5.54, 46.09], [-0.87, 3.12, 45.91], [-7.23, 2.2, 45.11], [-6.99, 6.5, 45.14], [-4.67, 5.85, 44.76], [-4.7, 3.16, 44.77], [-0.05, 6.52, 43.7], [-0.07, 2.48, 43.73], [-8.64, 3.13, 43.34], [-8.4, 5.56, 43.37], [-3.87, 6.48, 42.58], [-3.72, 2.18, 42.39], [-1.6, 3.07, 42.1], [-1.79, 5.39, 41.96], [-7.52, 2.02, 41.5], [-7.68, 6.45, 41.37], [-5.57, 5.54, 41.07], [-5.42, 3.12, 40.89], [-0.88, 2.2, 40.09], [-0.64, 6.5, 40.12], [-9.22, 5.85, 39.74], [-9.25, 3.16, 39.75], [-4.6, 6.52, 38.68], [-4.62, 2.48, 38.71], [-2.29, 3.13, 38.32], [-2.05, 5.56, 38.35], [-8.42, 6.48, 37.56], [-8.27, 2.18, 37.37], [-6.15, 3.07, 37.08], [-6.34, 5.39, 36.94], [-1.16, 2.02, 36.48], [-1.33, 6.45, 36.35], [-10.12, 5.54, 36.05], [-9.97, 3.12, 35.87], [-5.43, 2.2, 35.07], [-5.19, 6.5, 35.11], [-2.82, 5.87, 34.67], [-2.91, 3.19, 34.75], [-9.31, 6.52, 33.63], [-9.26, 2.47, 33.62], [-6.84, 3.14, 33.31], [-6.72, 5.58, 33.51], [-1.98, 6.51, 32.45], [-2.15, 2.2, 32.37], [-0.03, 2.97, 32.07], [-10.81, 5.27, 31.63], [-5.79, 2.04, 31.37], [-5.7, 6.34, 31.62], [-3.71, 5.46, 31.13], [-3.98, 3.16, 29.95], [-10.47, 1.67, 30.26], [-9.41, 5.68, 29.71], [-7.03, 5.56, 30.01], [-7.75, 2.42, 29.76]], "largest_force_eV_per_A": 0.078}, "notes_on_the_results": {"warnings": ["In r²SCAN's narrower gaps the two crystals' bands overlap, so charge that passes between them may make the offsets too small."]}, "run_times": ["structure search with the learned potential PET-MAD and D3 (208 atoms): 411 s on 16 vCPUs (Intel Xeon).", "r²SCAN+rVV10 potentials and edges of a bulk crystal in our DFT code, 2 runs (8 to 16 atoms): 4 to 11 s each on 16 vCPUs (AMD EPYC).", "HSE06 band edges of a bulk crystal in our DFT code, 2 runs (8 to 16 atoms): 12 to 22 s each on 16 vCPUs (AMD EPYC).", "r²SCAN+rVV10 relaxation of a slab in our DFT code, 3 runs (80 to 208 atoms): 160 to 1,364 s each on 16 vCPUs (AMD EPYC, Intel Xeon).", "r²SCAN+rVV10 single point of a slab in our DFT code, 3 runs (80 to 208 atoms): 93 to 512 s each on 16 vCPUs (AMD EPYC, Intel Xeon)."]}